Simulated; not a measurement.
{"series": "Ordered monolayers: R = pentafluorophenyl; bare Ir(111); 3.14 molecules per nm²", "what_changes": "the head", "about": "These values are gathered from the members' own records, and the series may have further members that aren't given here. A pair of members is compared in the methods that have both. The methods disagree on it if two put it in opposite orders, each by more than any stated margin, and it's otherwise too close to tell if one is within that margin. Signs are counted likewise. A percentage is null where the mean size is within the margin. Agreement between methods doesn't show that they're right.", "quantities": [{"quantity": "the energy of the equation, per molecule, in eV"}, {"quantity": "the change of work function, in eV", "methods_and_checks": ["Plane-wave PAW DFT in VASP 6.6.1, at 0 K with no vibrations. rev-vdW-DF2 relaxed the structures, and r²SCAN+rVV10, optB88-vdW and BEEF-vdW are single points on those. These calculations missed our marks against measured monolayers, as their changes of work function are off by 69 to 87%, mostly too negative, and their energies are unchecked. A second, harder search of 55 random layers found a packing over 0.1 eV lower for 3 of them, by up to 0.3 eV (16%). It moved their changes of work function, which depend strongly on the packing, by about 0.14 eV (12%) on average, and by up to 1.6 eV."], "members": [{"member": "R–COOH → RCOO* + ½ H₂", "note": "This layer is overcrowded: in rev-vdW-DF2 that of 2.62 per nm², at -1.54 eV a molecule, is lower even per area. A ring has leant over, and binds the metal through its own carbons, so its values are unlike an upright layer's, which in BEEF-vdW is often the lower.", "rev-vdW-DF2": 0.66, "r²SCAN+rVV10": 0.73, "optB88-vdW": 0.74, "BEEF-vdW": 0.89}, {"member": "R–PO(OH)₂ → RPO₃H* + ½ H₂", "rev-vdW-DF2": -0.91, "r²SCAN+rVV10": -0.93, "optB88-vdW": -0.84, "BEEF-vdW": -0.7}, {"member": "R–SH → RS* + ½ H₂", "note": "This layer is overcrowded: in rev-vdW-DF2 that of 2.62 per nm², at -2.34 eV a molecule, is lower even per area. A ring has leant over, and binds the metal through its own carbons, so its values are unlike an upright layer's, which in BEEF-vdW is often the lower.", "rev-vdW-DF2": -0.41, "r²SCAN+rVV10": -0.43, "optB88-vdW": -0.33, "BEEF-vdW": -0.19}], "agreement": {"margin": 0.3, "all methods": {"on_each_member's_sign": {"agree": 2, "disagree": 0, "too_close_to_tell": 1}, "on_each_pair's_order": {"agree": 3, "disagree": 0}}, "r²SCAN+rVV10 against rev-vdW-DF2": {"on_each_member's_sign": {"agree": 3, "disagree": 0}, "on_each_pair's_order": {"agree": 3, "disagree": 0}, "mean_difference": 0.01, "mean_absolute_difference_as_percent_of_the_mean_size": 5.6, "mean_absolute_difference_in_changes_between_members_as_percent_of_their_mean_size": 5.7}, "optB88-vdW against rev-vdW-DF2": {"on_each_member's_sign": {"agree": 3, "disagree": 0}, "on_each_pair's_order": {"agree": 3, "disagree": 0}, "mean_difference": 0.0767, "mean_absolute_difference_as_percent_of_the_mean_size": 11.6, "mean_absolute_difference_in_changes_between_members_as_percent_of_their_mean_size": 0.6}, "BEEF-vdW against rev-vdW-DF2": {"on_each_member's_sign": {"agree": 2, "disagree": 0, "too_close_to_tell": 1}, "on_each_pair's_order": {"agree": 3, "disagree": 0}, "mean_difference": 0.22, "mean_absolute_difference_as_percent_of_the_mean_size": 33.3, "mean_absolute_difference_in_changes_between_members_as_percent_of_their_mean_size": 1.3}}}]}